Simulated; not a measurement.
{"series": "Wet etching by OH⁻, with 4 further water molecules: Si(OSiH₃)–OSiH₃, with OH or F on the centre", "what_changes": "the number of F groups on the centre", "about": "These values are gathered from the members' own records, and the series may have further members that aren't given here. A pair of members is compared in the methods that have both. The methods disagree on it if two put it in opposite orders, each by more than any stated margin, and it's otherwise too close to tell if one is within that margin. Signs are counted likewise. A percentage is null where the mean size is within the margin. Agreement between methods doesn't show that they're right.", "quantities": [{"quantity": "the free-energy barrier at 25 °C, in kJ/mol, as the largest rise from the separate reactants, their complex or an intermediate", "methods_and_checks": ["Each cluster is a free molecule, whose name gives the bond that breaks after a dash, or as atoms 1 and 2 of its SMILES, and one step's rate isn't a film's etch rate. The functionals' values are def2-TZVPD single points by PySCF 2.15.1, in SMD water unless another continuum is named, on B3LYP-D4's structures, which a learned potential proposed, and with B3LYP-D4's vibrations. Any CCSD(T) is Psi4 1.11's DLPNO, with MP2's correction to the basis limit and ωB97M-V's solvation. The separate reactants are the cluster alone, and the etchant with its waters, each at 1 mol/L but for water, which is pure. Every method's barrier is along the path whose top is the lowest found by ωB97M-V, though it may start from a minimum beside that path, and every method's highest free energy is on that same path, which needn't be the lowest by the other methods. These calculations missed their check against measurements. ωB97M-V's barriers are 13 kJ/mol (17%) off on average for molecules in water, and order 49 of 53 clearly different pairs rightly, but its differences are about as far off as the measured ones are large. Against films' etch rates it's 27 kJ/mol (30%) off for Si, Ge and their compounds, and 44 (54%) too low for metals' oxides. It orders only 24 of 35 clear pairs of films rightly, and wrongly makes nitride faster than silica in dilute HF, and Ge slower than Si in H₂O₂.", "Water's own path also runs in such a bath, so a barrier above water's doesn't mean that this etchant slows the step."], "members": [{"member": "Si(OSiH₃)(OH)₂–OSiH₃", "note": "Associative.", "ωB97M-V": 63.6, "PBE0-D3(BJ)": 71.4, "r²SCAN-D4": 65.8, "LC-ωPBE-D3(BJ)": 69.9, "ωB97M-V in C-PCM": 59.8}, {"member": "Si(OSiH₃)F₂–OSiH₃", "note": "Associative.", "ωB97M-V": 67.5, "PBE0-D3(BJ)": 59.2, "r²SCAN-D4": 57.1, "LC-ωPBE-D3(BJ)": 67.2, "ωB97M-V in C-PCM": 65.5}], "agreement": {"margin": 4.0, "all methods": {"on_each_member's_sign": {"agree": 2, "disagree": 0}, "on_each_pair's_order": {"agree": 0, "disagree": 1}}, "PBE0-D3(BJ) against ωB97M-V": {"on_each_member's_sign": {"agree": 2, "disagree": 0}, "on_each_pair's_order": {"agree": 0, "disagree": 0, "too_close_to_tell": 1}, "mean_difference": -0.25, "mean_absolute_difference_as_percent_of_the_mean_size": 12.3, "mean_absolute_difference_in_changes_between_members_as_percent_of_their_mean_size": null}, "r²SCAN-D4 against ωB97M-V": {"on_each_member's_sign": {"agree": 2, "disagree": 0}, "on_each_pair's_order": {"agree": 0, "disagree": 0, "too_close_to_tell": 1}, "mean_difference": -4.1, "mean_absolute_difference_as_percent_of_the_mean_size": 9.6, "mean_absolute_difference_in_changes_between_members_as_percent_of_their_mean_size": null}, "LC-ωPBE-D3(BJ) against ωB97M-V": {"on_each_member's_sign": {"agree": 2, "disagree": 0}, "on_each_pair's_order": {"agree": 0, "disagree": 0, "too_close_to_tell": 1}, "mean_difference": 3.0, "mean_absolute_difference_as_percent_of_the_mean_size": 5.0, "mean_absolute_difference_in_changes_between_members_as_percent_of_their_mean_size": null}, "ωB97M-V in C-PCM against ωB97M-V": {"on_each_member's_sign": {"agree": 2, "disagree": 0}, "on_each_pair's_order": {"agree": 0, "disagree": 0, "too_close_to_tell": 1}, "mean_difference": -2.9, "mean_absolute_difference_as_percent_of_the_mean_size": 4.4, "mean_absolute_difference_in_changes_between_members_as_percent_of_their_mean_size": null}}}, {"quantity": "the path's highest free energy above the separate reactants at 25 °C, in kJ/mol", "methods_and_checks": ["Each cluster is a free molecule, whose name gives the bond that breaks after a dash, or as atoms 1 and 2 of its SMILES, and one step's rate isn't a film's etch rate. The functionals' values are def2-TZVPD single points by PySCF 2.15.1, in SMD water unless another continuum is named, on B3LYP-D4's structures, which a learned potential proposed, and with B3LYP-D4's vibrations. Any CCSD(T) is Psi4 1.11's DLPNO, with MP2's correction to the basis limit and ωB97M-V's solvation. The separate reactants are the cluster alone, and the etchant with its waters, each at 1 mol/L but for water, which is pure. Every method's barrier is along the path whose top is the lowest found by ωB97M-V, though it may start from a minimum beside that path, and every method's highest free energy is on that same path, which needn't be the lowest by the other methods. These calculations missed their check against measurements. ωB97M-V's barriers are 13 kJ/mol (17%) off on average for molecules in water, and order 49 of 53 clearly different pairs rightly, but its differences are about as far off as the measured ones are large. Against films' etch rates it's 27 kJ/mol (30%) off for Si, Ge and their compounds, and 44 (54%) too low for metals' oxides. It orders only 24 of 35 clear pairs of films rightly, and wrongly makes nitride faster than silica in dilute HF, and Ge slower than Si in H₂O₂.", "Water's own path also runs in such a bath, so a barrier above water's doesn't mean that this etchant slows the step."], "members": [{"member": "Si(OSiH₃)(OH)₂–OSiH₃", "ωB97M-V": 47.3, "PBE0-D3(BJ)": 51.0, "r²SCAN-D4": 44.0, "LC-ωPBE-D3(BJ)": 56.0, "ωB97M-V in C-PCM": 39.5}, {"member": "Si(OSiH₃)F₂–OSiH₃", "ωB97M-V": 39.3, "PBE0-D3(BJ)": 42.0, "r²SCAN-D4": 34.2, "LC-ωPBE-D3(BJ)": 44.5, "ωB97M-V in C-PCM": 36.2}], "agreement": {"margin": 4.0, "all methods": {"on_each_member's_sign": {"agree": 2, "disagree": 0}, "on_each_pair's_order": {"agree": 0, "disagree": 0, "too_close_to_tell": 1}}, "PBE0-D3(BJ) against ωB97M-V": {"on_each_member's_sign": {"agree": 2, "disagree": 0}, "on_each_pair's_order": {"agree": 1, "disagree": 0}, "mean_difference": 3.2, "mean_absolute_difference_as_percent_of_the_mean_size": 7.4, "mean_absolute_difference_in_changes_between_members_as_percent_of_their_mean_size": 12.5}, "r²SCAN-D4 against ωB97M-V": {"on_each_member's_sign": {"agree": 2, "disagree": 0}, "on_each_pair's_order": {"agree": 1, "disagree": 0}, "mean_difference": -4.2, "mean_absolute_difference_as_percent_of_the_mean_size": 9.7, "mean_absolute_difference_in_changes_between_members_as_percent_of_their_mean_size": 22.5}, "LC-ωPBE-D3(BJ) against ωB97M-V": {"on_each_member's_sign": {"agree": 2, "disagree": 0}, "on_each_pair's_order": {"agree": 1, "disagree": 0}, "mean_difference": 6.95, "mean_absolute_difference_as_percent_of_the_mean_size": 16.1, "mean_absolute_difference_in_changes_between_members_as_percent_of_their_mean_size": 43.8}, "ωB97M-V in C-PCM against ωB97M-V": {"on_each_member's_sign": {"agree": 2, "disagree": 0}, "on_each_pair's_order": {"agree": 0, "disagree": 0, "too_close_to_tell": 1}, "mean_difference": -5.45, "mean_absolute_difference_as_percent_of_the_mean_size": 12.6, "mean_absolute_difference_in_changes_between_members_as_percent_of_their_mean_size": 58.8}}}]}